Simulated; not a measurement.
{"formula": "Mg2Ir3Al9", "space_group": "Cmcm", "property": "Bader charges", "method": {"name": "r²SCAN, with Bader's analysis of the density", "program": "our DFT code", "known_error": "In our tests on over 100 crystals, our DFT code's and VASP's mean charges of an element differed by 0.01 e in the median, and by about 0.3 e at most, in perchlorates, where our DFT code's match a calculation with all the electrons."}, "notes": ["Sites are numbered by element in the order of the structure's list, and are given only where an element's atoms differ by 0.05 e or more.", "A Bader charge is not an oxidation state: in a salt it's usually smaller, and in an alloy it also counts how the atoms share the space.", "Our own script averages the atoms' charges, and gives any maximum of the density on a bond between two like atoms of a non-metal or metalloid to those atoms.", "Electrons between the atoms, as in an electride, count as an atom's unless the density has a maximum there.", "The values leave out spin–orbit coupling."], "values": {"mean_charges_e": {"Mg": 1.64, "Ir": -5.32, "Al": 1.41}, "charges_of_unlike_sites_e": {"Ir1": -5.36, "Ir2": -5.3, "Al1": 0.94, "Al2": 1.59, "Al3": 1.03, "Al4": 1.63}, "mean_basin_volumes_Å3": {"Mg": 6.3, "Ir": 41.7, "Al": 9.7}}, "structure": {"cell": {"a": 12.791, "b": 7.471, "c": 9.411}, "sites": [["Mg", "8g", 0.1626, 0.1608, 0.25], ["Ir", "4a", 0, 0, 0], ["Ir", "8e", 0.3267, 0, 0], ["Al", "4c", 0, 0.873, 0.25], ["Al", "8f", 0, 0.3335, 0.0597], ["Al", "8g", 0.108, 0.553, 0.25], ["Al", "16h", 0.1665, 0.1692, 0.5721]], "relaxed_in": "r²SCAN", "starting_structure": "a guess, made by putting other elements into another crystal's structure, and relaxing or resizing it with learned potentials"}, "ground_state": {"method": "r²SCAN", "program": "our DFT code", "energy_above_hull_meV_per_atom": 30, "magnetic_order": "none"}, "run_times": {"this_property": ["Our DFT code, r²SCAN single point with Bader charges (28 atoms, 192 k-points): 39 s on 16 vCPUs (AMD EPYC)."]}}